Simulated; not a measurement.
{"material": "I4/mcm Ta₂Si(211) on F-43m AlSb(110)", "family": "metals on semiconductors and insulators", "design": {"substrate": "AlSb", "film": "Ta2Si", "fit": 1}, "method": "One abrupt interface between two stoichiometric slabs in vacuum, at 0 K, with the film strained to the substrate. Indices are on the axes of each space group's standard setting. Each crystal was relaxed beforehand in r²SCAN+rVV10 in VASP. The learned potential PET-MAD ranked its faces and endings, and with D3 chose the arrangement, and but for magnetic metals and some other magnets set the film's thinning and inner displacements and each slab's far face, which DFT holds as they are. r²SCAN+rVV10 in our DFT code (PAW, 480 eV, dipole correction) relaxed up to 6 Å on each side of the interface, and the same atoms of each slab alone, for up to three pairs of endings. The values are those of the pair with the highest work of separation less the cost of its two cuts, which is the potential's less what the bare slabs gain in DFT. Band edges are those of the unstrained bulk crystals in HSE06, plus any spin–orbit shift from r²SCAN in VASP, lined up by the atoms' potentials in each slab's middle, and followed to the interface along any field there.", "check_against_measurements": {"summary": "The barriers were compared with published measurements on 249 pairs, whatever face was measured and with a pair's two barriers related by its measured gap, and were 0.45 eV off for electrons and 0.53 for holes (root mean square), with the largest misses on wide gaps. Their differences between two substrates under one metal beat predicting none, though for electrons only narrowly without the gaps of over 5 eV, but those between two metals on one substrate didn't: they were 0.44 eV off against 0.38, though 70% of those measured at 0.2 eV or more had the right sign. The works were compared with those of 62 pairs, mostly from liquid drops on ceramics or glass and then raised by 28% (the median by which the solid metals' calculated surface energies exceed their liquids' measured surface tensions), and were 0.76 J/m² too high on average, most of all on nitrides, SiC and diamond, and their differences were worse than predicting none (1.04 against 0.54 J/m²). The dipole is unchecked. Where two metals' barriers were calculated to differ by 0.65 eV or more, the measured difference was typically a third of that, so a ranking of metals is the calculation's, and may not hold in real contacts. The 25 electron barriers that were calculated at 0.6 eV or less, with 1.5 eV or more for holes, were 0.5 eV too low on average. About a fifth of the library was added after this comparison: most of its magnets, ordered alloys and semimetals, every crystal of over 24 atoms, and those with Pr, Nd or a noble gas. Eleven electron barriers with those metals, seven of them Cr's, were then 0.77 eV off, or 0.43 without Cr on BN, which was 2.2 eV too low. Three more were stopped unfinished.", "properties": {"electron barrier": {"bar": "missed, with an error in a change of substrate of 0.63 eV, against a bar of 0.40 and 1.31 for predicting no change", "least_change_taken_as_resolved": "0.65 eV"}, "hole barrier": {"bar": "missed, with an error in a change of substrate of 0.80 eV, against a bar of 0.40 and 1.71 for predicting no change", "least_change_taken_as_resolved": "0.8 eV"}}, "failed": {"a barrier's change between two metals on one substrate": "an error of 0.44 eV, against a bar of 0.40 and 0.38 for predicting no change", "work of separation": "an error in a change of 1.04 J/m², against a bar of 0.45 and 0.54 for predicting no change"}}, "known_limit": "Against measurements of liquid metals on crystals with a gap, this method's works of separation did worse than predicting no change. They are those of ideal, clean faces, and can be many times the measured ones, above all on diamond, SiC and nitrides. Our DFT code often warns that a k-mesh, which is shifted off Γ, lacks the crystal's symmetry. For 107 bulk crystals with that warning, the HSE06 gaps were within 0.1 eV of VASP's. Its effect on the slabs is untested.", "warnings": ["Nothing tests how far the two crystals would react in time, or whether this interface could be grown. Other faces, endings or oxygen contents can give very different values."], "caution": "Some of these results are doubtful; see the notes after them.", "substrate": {"formula": "AlSb", "space_group": "F-43m", "lattice_lengths_A": [6.165, 6.165, 6.165], "face": "(110)", "cells_in_the_ending": 1, "outer_planes_before_relaxing": "AlSb, AlSb at 2.2 Å", "on_the_relaxed_bare_face": "each element's outermost atom lies at a depth of 0.0 Å for Sb and 0.8 Å for Al", "hse06_gap_eV": 1.55, "r2scan_rvv10_gap_without_spin_orbit_coupling_eV": 1.45, "spin_orbit_coupling_included": true, "bare_ionisation_energy_eV": 5.07, "bare_electron_affinity_eV": 3.51}, "film": {"formula": "Ta2Si", "space_group": "I4/mcm", "lattice_lengths_A": [6.152, 6.152, 5.042], "face": "(211)", "cells_in_the_ending": 1, "outer_planes_before_relaxing": "TaSi, Ta₂ at 0.6 Å, TaSi at 1.1 Å, TaSi at 2.5 Å", "on_the_relaxed_bare_face": "each element's outermost atom lies at a depth of 0.0 Å for Si and 0.6 Å for Ta", "note": "The lattice lengths are the unstrained crystal's, and the bare levels the strained film's.", "bare_work_function_eV": 4.49}, "fit": "4 cells of Ta₂Si(211) on 6 of AlSb(110), with [11-3] along [1-10], in 161.3 Å² and 252 atoms; the film is strained by +2.1% and −0.1% in the plane and −0.5% along its normal", "values": {"electron_barrier_eV": 0.82, "hole_barrier_eV": 0.74, "work_of_separation_J_per_m2": 2.07, "shortest_distance_across_A": 2.49, "interface_dipole_eV": 0.16}, "standard_errors": {}, "definitions": {"electron_barrier_eV": "The substrate's conduction edge less the Fermi level.", "hole_barrier_eV": "The Fermi level less the substrate's valence edge.", "work_of_separation_J_per_m2": "The energy to part the interface into two relaxed slabs, with the film still strained.", "shortest_distance_across_A": "The shortest distance between an atom of the substrate and one of the film.", "interface_dipole_eV": "How far joining raises the film's levels against the substrate's, from where a common vacuum level puts them."}, "search": ["the learned potential PET-MAD, with D3's dispersion, relaxed 32 placings, and has a work of separation of 2.21 J/m² for this one", "AlSb ends, before relaxing and in one cell of its face, in AlSb, AlSb at 2.2 Å", "Ta₂Si ends, before relaxing and in one cell of its face, in TaSi, Ta₂ at 0.6 Å, TaSi at 1.1 Å, TaSi at 2.5 Å"], "other_endings": [], "bonding": "shortest distance across 2.49 Å (Si–Al, the film's atom first); contacts within 1.17 times their covalent radii and 0.7 Å of both atoms' shortest: Si–Al 2.5 per nm² at 2.49–2.67 Å, Ta–Al 10.5 per nm² at 2.64–3.09 Å, Si–Sb 1.9 per nm² at 2.65–2.83 Å, Ta–Sb 9.9 per nm² at 2.77–3.14 Å", "structure": {"cell_A": [[8.719, 0.0, 0.0], [0.0, 18.496, 0.0], [0.0, 0.0, 48.0]], "symbols": "Al Sb Al Sb Al Sb Al Sb Al Sb Al Sb Al Sb Al Sb Al Sb Al Sb Al Sb Al Sb Al Sb Al Sb Al Sb Al Sb Al Sb Al Sb Al Sb Al Sb Al Sb Al Sb Al Sb Al Sb Al Sb Al Sb Al Sb Al Sb Al Sb Al Sb Al Sb Al Sb Al Sb Al Sb Al Sb Al Sb Al Sb Al Sb Al Sb Al Sb Al Sb Al Sb Al Sb Al Sb Al Sb Al Sb Al Sb Al Sb Al Sb Al Sb Al Sb Al Sb Al Sb Al Sb Al Sb Al Sb Al Sb Al Sb Al Sb Al Sb Al Sb Al Sb Al Sb Al Sb Al Sb Al Sb Si Ta Ta Ta Ta Si Si Ta Ta Ta Ta Si Si Ta Ta Ta Ta Si Si Ta Ta Ta Ta Si Si Ta Ta Ta Ta Si Si Ta Ta Ta Ta Si Si Ta Ta Ta Ta Si Si Ta Ta Ta Ta Si Si Ta Ta Ta Ta Si Si Ta Ta Ta Ta Si Si Ta Ta Ta Ta Si Si Ta Ta Ta Ta Si Si Ta Ta Ta Ta Si Si Ta Ta Ta Ta Si Si Ta Ta Ta Ta Si Si Ta Ta Ta Ta Si Si Ta Ta Ta Ta Si Si Ta Ta Ta Ta Si Si Ta Ta Ta Ta Si Si Ta Ta Ta Ta Si", "substrate_atoms": 132, "positions_from_the_learned_potential_A": [[8.71, 0.49, 7.5], [2.18, 1.73, 6.69], [2.18, 3.06, 9.02], [0.0, 4.61, 9.16], [8.72, 0.02, 11.32], [2.18, 1.57, 11.27], [2.18, 3.08, 13.48], [0.0, 4.62, 13.48], [0.0, 0.0, 15.66], [2.18, 1.54, 15.66], [2.18, 3.08, 17.84], [0.0, 4.62, 17.84], [0.0, 0.0, 20.02], [2.18, 1.54, 20.02], [2.18, 3.08, 22.2], [0.0, 4.62, 22.2], [8.69, 0.11, 24.24], [2.18, 1.58, 24.42], [2.2, 2.92, 26.76], [0.06, 4.53, 26.52], [7.94, 18.15, 28.63], [1.82, 0.74, 28.74], [8.71, 6.65, 7.5], [2.18, 7.9, 6.69], [2.18, 9.22, 9.02], [0.0, 10.77, 9.16], [8.72, 6.19, 11.32], [2.18, 7.74, 11.27], [2.18, 9.25, 13.48], [0.0, 10.79, 13.48], [0.0, 6.17, 15.66], [2.18, 7.71, 15.66], [2.18, 9.25, 17.84], [0.0, 10.79, 17.84], [0.0, 6.17, 20.02], [2.18, 7.71, 20.02], [2.18, 9.25, 22.2], [0.0, 10.79, 22.2], [0.07, 6.16, 24.37], [2.23, 7.71, 24.35], [2.25, 9.33, 26.43], [0.09, 10.85, 26.6], [8.15, 5.17, 29.0], [2.68, 8.02, 28.67], [8.71, 12.82, 7.5], [2.18, 14.06, 6.69], [2.18, 15.39, 9.02], [0.0, 16.94, 9.16], [8.72, 12.35, 11.32], [2.18, 13.9, 11.27], [2.18, 15.41, 13.48], [0.0, 16.95, 13.48], [0.0, 12.33, 15.66], [2.18, 13.87, 15.66], [2.18, 15.41, 17.84], [0.0, 16.95, 17.84], [0.0, 12.33, 20.02], [2.18, 13.87, 20.02], [2.18, 15.41, 22.2], [0.0, 16.95, 22.2], [0.02, 12.35, 24.37], [2.18, 13.89, 24.43], [1.99, 15.51, 26.55], [8.52, 17.02, 26.31], [0.47, 11.18, 29.24], [1.45, 14.83, 29.06], [4.35, 0.49, 7.5], [6.54, 1.73, 6.69], [6.54, 3.06, 9.02], [4.36, 4.61, 9.16], [4.36, 0.02, 11.32], [6.54, 1.57, 11.27], [6.54, 3.08, 13.48], [4.36, 4.62, 13.48], [4.36, 0.0, 15.66], [6.54, 1.54, 15.66], [6.54, 3.08, 17.84], [4.36, 4.62, 17.84], [4.36, 0.0, 20.02], [6.54, 1.54, 20.02], [6.54, 3.08, 22.2], [4.36, 4.62, 22.2], [4.27, 18.44, 24.37], [6.45, 1.46, 24.25], [6.51, 3.17, 26.2], [4.35, 4.64, 26.68], [4.56, 18.45, 28.72], [6.49, 1.86, 28.5], [4.35, 6.65, 7.5], [6.54, 7.9, 6.69], [6.54, 9.22, 9.02], [4.36, 10.77, 9.16], [4.36, 6.19, 11.32], [6.54, 7.74, 11.27], [6.54, 9.25, 13.48], [4.36, 10.79, 13.48], [4.36, 6.17, 15.66], [6.54, 7.71, 15.66], [6.54, 9.25, 17.84], [4.36, 10.79, 17.84], [4.36, 6.17, 20.02], [6.54, 7.71, 20.02], [6.54, 9.25, 22.2], [4.36, 10.79, 22.2], [4.35, 6.12, 24.42], [6.56, 7.64, 24.37], [6.66, 9.31, 26.41], [4.46, 10.83, 26.61], [5.44, 5.46, 29.04], [6.73, 7.9, 28.74], [4.35, 12.82, 7.5], [6.54, 14.06, 6.69], [6.54, 15.39, 9.02], [4.36, 16.94, 9.16], [4.36, 12.35, 11.32], [6.54, 13.9, 11.27], [6.54, 15.41, 13.48], [4.36, 16.95, 13.48], [4.36, 12.33, 15.66], [6.54, 13.87, 15.66], [6.54, 15.41, 17.84], [4.36, 16.95, 17.84], [4.36, 12.33, 20.02], [6.54, 13.87, 20.02], [6.54, 15.41, 22.2], [4.36, 16.95, 22.2], [4.34, 12.32, 24.38], [6.52, 13.8, 24.3], [6.44, 15.42, 26.36], [4.26, 16.92, 26.57], [4.54, 12.07, 29.0], [6.59, 13.97, 28.59], [2.5, 3.98, 41.31], [6.74, 3.18, 40.8], [0.92, 1.86, 40.53], [3.98, 1.93, 40.51], [6.83, 0.46, 40.21], [0.31, 4.38, 40.24], [6.85, 4.71, 38.77], [2.44, 3.96, 38.61], [5.37, 2.6, 38.26], [8.36, 2.63, 38.19], [0.32, 5.83, 37.9], [6.84, 0.47, 37.63], [4.68, 0.81, 36.42], [6.84, 4.64, 36.2], [1.03, 3.27, 35.84], [6.17, 17.19, 35.8], [6.87, 1.92, 35.45], [0.33, 5.79, 35.24], [0.33, 1.49, 34.0], [4.7, 0.75, 33.8], [7.57, 17.81, 33.43], [8.35, 3.99, 33.42], [2.55, 2.59, 33.04], [6.88, 1.86, 32.82], [4.68, 2.19, 31.51], [0.39, 1.57, 31.38], [1.01, 4.67, 31.21], [6.28, 0.1, 30.94], [6.85, 3.45, 30.77], [2.54, 2.73, 30.38], [4.68, 17.85, 41.31], [0.2, 17.06, 40.8], [3.1, 15.73, 40.53], [6.16, 15.8, 40.51], [0.29, 14.33, 40.21], [2.49, 18.25, 40.24], [0.31, 0.09, 38.77], [4.62, 17.83, 38.61], [7.55, 16.48, 38.26], [1.82, 16.5, 38.19], [2.5, 1.21, 37.9], [0.3, 14.34, 37.63], [6.86, 14.68, 36.42], [0.3, 0.02, 36.2], [3.21, 17.14, 35.84], [8.35, 12.56, 35.8], [0.32, 15.8, 35.44], [2.51, 1.15, 35.24], [2.54, 15.38, 34.04], [6.87, 14.61, 33.78], [1.04, 13.23, 33.5], [1.82, 17.85, 33.4], [4.8, 16.52, 33.04], [0.34, 15.68, 32.82], [6.94, 16.06, 31.47], [2.66, 15.39, 31.47], [3.26, 18.47, 31.17], [8.33, 13.86, 30.93], [0.5, 17.24, 30.78], [4.75, 16.41, 30.37], [6.86, 13.23, 41.31], [2.38, 12.43, 40.8], [5.28, 11.1, 40.53], [8.34, 11.18, 40.51], [2.47, 9.71, 40.21], [4.67, 13.63, 40.24], [2.49, 13.96, 38.77], [6.8, 13.2, 38.61], [1.01, 11.85, 38.26], [4.0, 11.88, 38.19], [4.68, 15.08, 37.9], [2.48, 9.72, 37.63], [0.32, 10.05, 36.42], [2.48, 13.89, 36.2], [5.39, 12.52, 35.84], [1.81, 7.94, 35.8], [2.51, 11.18, 35.47], [4.69, 15.03, 35.24], [4.69, 10.75, 34.03], [0.33, 9.96, 33.82], [3.19, 8.6, 33.48], [4.01, 13.24, 33.39], [6.87, 11.87, 33.01], [2.51, 11.11, 32.88], [0.33, 11.46, 31.7], [4.71, 10.71, 31.46], [5.34, 13.9, 31.07], [1.89, 9.44, 30.98], [2.47, 12.6, 30.78], [6.85, 11.65, 30.33], [0.32, 8.6, 41.31], [4.56, 7.81, 40.8], [7.46, 6.48, 40.53], [1.8, 6.56, 40.51], [4.65, 5.08, 40.21], [6.85, 9.01, 40.24], [4.67, 9.34, 38.77], [0.26, 8.58, 38.61], [3.19, 7.23, 38.26], [6.18, 7.25, 38.19], [6.86, 10.45, 37.9], [4.66, 5.09, 37.63], [2.5, 5.43, 36.42], [4.66, 9.27, 36.2], [7.57, 7.9, 35.84], [3.99, 3.31, 35.8], [4.69, 6.55, 35.46], [6.87, 10.41, 35.23], [6.88, 6.14, 34.01], [2.52, 5.34, 33.82], [5.39, 3.96, 33.49], [6.17, 8.64, 33.37], [0.38, 7.25, 33.0], [4.7, 6.5, 32.87], [2.52, 6.79, 31.59], [6.91, 6.2, 31.39], [7.64, 9.26, 31.11], [4.0, 4.7, 31.16], [4.67, 7.93, 30.7], [0.47, 7.21, 30.3]], "relaxed_positions_A": [[8.71, 0.49, 7.5], [2.18, 1.73, 6.69], [2.18, 3.06, 9.02], [0.0, 4.61, 9.16], [8.72, 0.02, 11.32], [2.18, 1.57, 11.27], [2.18, 3.08, 13.48], [0.0, 4.62, 13.48], [0.0, 0.0, 15.66], [2.18, 1.54, 15.66], [2.18, 3.08, 17.84], [0.0, 4.62, 17.84], [0.0, 0.0, 20.02], [2.18, 1.54, 20.02], [2.18, 3.08, 22.2], [0.0, 4.62, 22.2], [8.71, 0.09, 24.26], [2.19, 1.59, 24.43], [2.25, 2.94, 26.78], [0.09, 4.53, 26.53], [7.94, 18.12, 28.64], [1.81, 0.81, 28.82], [8.71, 6.65, 7.5], [2.18, 7.9, 6.69], [2.18, 9.22, 9.02], [0.0, 10.77, 9.16], [8.72, 6.19, 11.32], [2.18, 7.74, 11.27], [2.18, 9.25, 13.48], [0.0, 10.79, 13.48], [0.0, 6.17, 15.66], [2.18, 7.71, 15.66], [2.18, 9.25, 17.84], [0.0, 10.79, 17.84], [0.0, 6.17, 20.02], [2.18, 7.71, 20.02], [2.18, 9.25, 22.2], [0.0, 10.79, 22.2], [0.07, 6.16, 24.39], [2.22, 7.72, 24.37], [2.2, 9.34, 26.49], [0.04, 10.87, 26.61], [8.17, 5.11, 29.04], [2.64, 7.95, 28.7], [8.71, 12.82, 7.5], [2.18, 14.06, 6.69], [2.18, 15.39, 9.02], [0.0, 16.94, 9.16], [8.72, 12.35, 11.32], [2.18, 13.9, 11.27], [2.18, 15.41, 13.48], [0.0, 16.95, 13.48], [0.0, 12.33, 15.66], [2.18, 13.87, 15.66], [2.18, 15.41, 17.84], [0.0, 16.95, 17.84], [0.0, 12.33, 20.02], [2.18, 13.87, 20.02], [2.18, 15.41, 22.2], [0.0, 16.95, 22.2], [-0.01, 12.35, 24.38], [2.16, 13.89, 24.43], [1.96, 15.5, 26.58], [8.49, 16.99, 26.31], [0.46, 11.23, 29.26], [1.45, 14.83, 29.1], [4.35, 0.49, 7.5], [6.54, 1.73, 6.69], [6.54, 3.06, 9.02], [4.36, 4.61, 9.16], [4.36, 0.02, 11.32], [6.54, 1.57, 11.27], [6.54, 3.08, 13.48], [4.36, 4.62, 13.48], [4.36, 0.0, 15.66], [6.54, 1.54, 15.66], [6.54, 3.08, 17.84], [4.36, 4.62, 17.84], [4.36, 0.0, 20.02], [6.54, 1.54, 20.02], [6.54, 3.08, 22.2], [4.36, 4.62, 22.2], [4.28, 18.45, 24.37], [6.47, 1.46, 24.24], [6.55, 3.15, 26.22], [4.4, 4.64, 26.65], [4.49, 18.46, 28.75], [6.44, 1.83, 28.51], [4.35, 6.65, 7.5], [6.54, 7.9, 6.69], [6.54, 9.22, 9.02], [4.36, 10.77, 9.16], [4.36, 6.19, 11.32], [6.54, 7.74, 11.27], [6.54, 9.25, 13.48], [4.36, 10.79, 13.48], [4.36, 6.17, 15.66], [6.54, 7.71, 15.66], [6.54, 9.25, 17.84], [4.36, 10.79, 17.84], [4.36, 6.17, 20.02], [6.54, 7.71, 20.02], [6.54, 9.25, 22.2], [4.36, 10.79, 22.2], [4.36, 6.14, 24.41], [6.57, 7.66, 24.37], [6.64, 9.3, 26.46], [4.43, 10.82, 26.63], [5.39, 5.42, 29.07], [6.7, 7.91, 28.81], [4.35, 12.82, 7.5], [6.54, 14.06, 6.69], [6.54, 15.39, 9.02], [4.36, 16.94, 9.16], [4.36, 12.35, 11.32], [6.54, 13.9, 11.27], [6.54, 15.41, 13.48], [4.36, 16.95, 13.48], [4.36, 12.33, 15.66], [6.54, 13.87, 15.66], [6.54, 15.41, 17.84], [4.36, 16.95, 17.84], [4.36, 12.33, 20.02], [6.54, 13.87, 20.02], [6.54, 15.41, 22.2], [4.36, 16.95, 22.2], [4.33, 12.31, 24.4], [6.5, 13.82, 24.31], [6.4, 15.41, 26.42], [4.23, 16.94, 26.57], [4.5, 12.02, 29.05], [6.65, 13.81, 28.56], [2.55, 3.99, 41.36], [6.8, 3.2, 40.86], [0.98, 1.87, 40.59], [4.04, 1.95, 40.57], [6.89, 0.47, 40.26], [0.37, 4.4, 40.3], [6.91, 4.73, 38.82], [2.5, 3.97, 38.67], [5.43, 2.62, 38.32], [8.42, 2.64, 38.25], [0.38, 5.84, 37.96], [6.9, 0.48, 37.68], [4.74, 0.82, 36.47], [6.9, 4.65, 36.25], [1.09, 3.29, 35.9], [6.23, 17.2, 35.86], [6.89, 1.9, 35.48], [0.37, 5.81, 35.29], [0.36, 1.49, 34.08], [4.71, 0.78, 33.84], [7.62, 17.82, 33.43], [8.37, 3.98, 33.49], [2.56, 2.61, 33.12], [6.91, 1.85, 32.86], [4.7, 2.22, 31.54], [0.42, 1.6, 31.48], [0.99, 4.72, 31.27], [6.3, 0.16, 30.95], [6.87, 3.43, 30.81], [2.53, 2.77, 30.46], [4.73, 17.86, 41.36], [0.26, 17.07, 40.86], [3.16, 15.74, 40.59], [6.22, 15.82, 40.57], [0.35, 14.34, 40.26], [2.55, 18.27, 40.3], [0.37, 0.1, 38.82], [4.68, 17.84, 38.67], [7.61, 16.49, 38.32], [1.88, 16.52, 38.25], [2.56, 1.22, 37.96], [0.36, 14.35, 37.68], [6.92, 14.69, 36.47], [0.36, 0.03, 36.25], [3.27, 17.16, 35.9], [8.41, 12.58, 35.86], [0.36, 15.77, 35.45], [2.55, 1.16, 35.31], [2.58, 15.39, 34.08], [6.88, 14.66, 33.82], [1.08, 13.26, 33.51], [1.82, 17.86, 33.48], [4.82, 16.53, 33.1], [0.36, 15.68, 32.84], [6.94, 16.09, 31.49], [2.67, 15.45, 31.5], [3.27, 18.53, 31.26], [8.31, 13.89, 30.97], [0.52, 17.27, 30.82], [4.76, 16.49, 30.39], [6.91, 13.24, 41.36], [2.44, 12.44, 40.86], [5.34, 11.12, 40.59], [8.4, 11.19, 40.57], [2.53, 9.72, 40.26], [4.73, 13.64, 40.3], [2.55, 13.97, 38.82], [6.85, 13.22, 38.67], [1.07, 11.86, 38.32], [4.06, 11.89, 38.25], [4.74, 15.09, 37.96], [2.54, 9.73, 37.68], [0.38, 10.07, 36.47], [2.54, 13.9, 36.25], [5.45, 12.53, 35.9], [1.87, 7.95, 35.86], [2.54, 11.15, 35.49], [4.73, 15.04, 35.3], [4.72, 10.76, 34.1], [0.34, 9.99, 33.87], [3.23, 8.63, 33.47], [4.04, 13.22, 33.45], [6.89, 11.89, 33.08], [2.53, 11.12, 32.92], [0.33, 11.48, 31.74], [4.7, 10.73, 31.55], [5.32, 13.97, 31.05], [1.9, 9.5, 30.98], [2.46, 12.6, 30.81], [6.83, 11.68, 30.41], [0.37, 8.62, 41.36], [4.62, 7.82, 40.86], [7.52, 6.49, 40.59], [1.86, 6.57, 40.57], [4.71, 5.1, 40.26], [6.9, 9.02, 40.3], [4.73, 9.35, 38.82], [0.32, 8.59, 38.67], [3.25, 7.24, 38.32], [6.24, 7.27, 38.25], [6.92, 10.47, 37.96], [4.72, 5.11, 37.68], [2.56, 5.44, 36.47], [4.72, 9.28, 36.25], [7.63, 7.91, 35.9], [4.05, 3.33, 35.86], [4.73, 6.53, 35.5], [6.9, 10.42, 35.3], [6.91, 6.15, 34.05], [2.54, 5.4, 33.86], [5.43, 3.96, 33.5], [6.19, 8.66, 33.44], [0.39, 7.27, 33.02], [4.74, 6.51, 32.91], [2.53, 6.82, 31.62], [6.94, 6.23, 31.43], [7.66, 9.3, 31.14], [4.02, 4.74, 31.22], [4.65, 7.9, 30.72], [0.49, 7.22, 30.29]], "largest_force_eV_per_A": 0.025}, "notes_on_the_results": {"warnings": ["The joined cell has rearranged, moving an atom of Al in AlSb by 1.3 Å, and another search could end elsewhere.", "The crystals have begun to react or mix, and the values include that. These atoms have lost at least half of their shortest bonds to their own crystal, and are bonded to the other: 1 Sb of AlSb (from Al to Si), 1 Al of AlSb (from Sb to Si) and 1 Sb of AlSb (from Al to Ta)."]}, "run_times": ["structure search with the learned potential PET-MAD and D3 (252 atoms): 442 s on 16 vCPUs (AMD EPYC).", "r²SCAN+rVV10 potentials and edges of a bulk crystal in our DFT code (2 atoms): 8 s on 16 vCPUs (AMD EPYC).", "HSE06 band edges of a bulk crystal in our DFT code (2 atoms): 15 s on 16 vCPUs (AMD EPYC).", "r²SCAN+rVV10 relaxation of a slab in our DFT code, 3 runs (120 to 252 atoms): 136 to 2,044 s each on 16 vCPUs (Intel Xeon).", "r²SCAN+rVV10 single point of a slab in our DFT code (252 atoms): 458 s on 60 vCPUs (Intel Xeon).", "r²SCAN+rVV10 single point of a slab in our DFT code, 2 runs (120 to 132 atoms): 125 to 205 s each on 16 vCPUs (AMD EPYC, Intel Xeon)."]}